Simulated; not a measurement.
{"material": "Cmcm Pd₃S(001) on P4/nmm Ba₂OTe(001)", "family": "metals on semiconductors and insulators", "design": {"substrate": "Ba2OTe", "film": "Pd3S", "fit": 1}, "method": "One abrupt interface between two stoichiometric slabs in vacuum, at 0 K, with the film strained to the substrate. Indices are on the axes of each space group's standard setting. Each crystal was relaxed beforehand in r²SCAN+rVV10 in VASP. The learned potential PET-MAD ranked its faces and endings, and with D3 chose the arrangement, and but for magnetic metals and some other magnets set the film's thinning and inner displacements and each slab's far face, which DFT holds as they are. r²SCAN+rVV10 in our DFT code (PAW, 480 eV, dipole correction) relaxed up to 6 Å on each side of the interface, and the same atoms of each slab alone, for up to three pairs of endings. The values are those of the pair with the highest work of separation less the cost of its two cuts, which is the potential's less what the bare slabs gain in DFT. Band edges are those of the unstrained bulk crystals in HSE06, plus any spin–orbit shift from r²SCAN in VASP, lined up by the atoms' potentials in each slab's middle, and followed to the interface along any field there.", "check_against_measurements": {"summary": "The barriers were compared with published measurements on 249 pairs, whatever face was measured and with a pair's two barriers related by its measured gap, and were 0.45 eV off for electrons and 0.53 for holes (root mean square), with the largest misses on wide gaps. Their differences between two substrates under one metal beat predicting none, though for electrons only narrowly without the gaps of over 5 eV, but those between two metals on one substrate didn't: they were 0.44 eV off against 0.38, though 70% of those measured at 0.2 eV or more had the right sign. The works were compared with those of 62 pairs, mostly from liquid drops on ceramics or glass and then raised by 28% (the median by which the solid metals' calculated surface energies exceed their liquids' measured surface tensions), and were 0.76 J/m² too high on average, most of all on nitrides, SiC and diamond, and their differences were worse than predicting none (1.04 against 0.54 J/m²). The dipole is unchecked. Where two metals' barriers were calculated to differ by 0.65 eV or more, the measured difference was typically a third of that, so a ranking of metals is the calculation's, and may not hold in real contacts. The 25 electron barriers that were calculated at 0.6 eV or less, with 1.5 eV or more for holes, were 0.5 eV too low on average. About a fifth of the library was added after this comparison: most of its magnets, ordered alloys and semimetals, every crystal of over 24 atoms, and those with Pr, Nd or a noble gas. Eleven electron barriers with those metals, seven of them Cr's, were then 0.77 eV off, or 0.43 without Cr on BN, which was 2.2 eV too low. Three more were stopped unfinished.", "properties": {"electron barrier": {"bar": "missed, with an error in a change of substrate of 0.63 eV, against a bar of 0.40 and 1.31 for predicting no change", "least_change_taken_as_resolved": "0.65 eV"}, "hole barrier": {"bar": "missed, with an error in a change of substrate of 0.80 eV, against a bar of 0.40 and 1.71 for predicting no change", "least_change_taken_as_resolved": "0.8 eV"}}, "failed": {"a barrier's change between two metals on one substrate": "an error of 0.44 eV, against a bar of 0.40 and 0.38 for predicting no change", "work of separation": "an error in a change of 1.04 J/m², against a bar of 0.45 and 0.54 for predicting no change"}}, "known_limit": "Against measurements of liquid metals on crystals with a gap, this method's works of separation did worse than predicting no change. They are those of ideal, clean faces, and can be many times the measured ones, above all on diamond, SiC and nitrides.", "warnings": ["Nothing tests how far the two crystals would react in time, or whether this interface could be grown. Other faces, endings or oxygen contents can give very different values."], "caution": "Some of these results are doubtful; see the notes after them.", "substrate": {"formula": "Ba2OTe", "space_group": "P4/nmm", "lattice_lengths_A": [5.042, 5.042, 9.982], "face": "(001)", "cells_in_the_ending": 1, "outer_planes_before_relaxing": "Ba, Te at 0.4 Å, O at 2.4 Å", "on_the_relaxed_bare_face": "each element's outermost atom lies at a depth of 0.0 Å for Ba, 0.3 Å for Te and 2.4 Å for O", "hse06_gap_eV": 2.42, "r2scan_rvv10_gap_without_spin_orbit_coupling_eV": 2.1, "spin_orbit_coupling_included": true, "bare_ionisation_energy_eV": 4.44, "bare_electron_affinity_eV": 2.03}, "film": {"formula": "Pd3S", "space_group": "Cmcm", "lattice_lengths_A": [7.367, 5.358, 6.299], "face": "(001)", "cells_in_the_ending": 1, "outer_planes_before_relaxing": "Pd, Pd₂S at 1.6 Å", "on_the_relaxed_bare_face": "each element's outermost atom lies at a depth of 0.0 Å for Pd and 0.5 Å for S", "note": "The lattice lengths are the unstrained crystal's, and the bare levels the strained film's.", "bare_work_function_eV": 4.8}, "fit": "8 cells of Pd₃S(001) on 6 of Ba₂OTe(001), with [100] along [110], in 152.5 Å² and 224 atoms; the film is strained by −0.2% and −3.2% in the plane and +3.1% along its normal", "values": {"electron_barrier_eV": 1.16, "hole_barrier_eV": 1.25, "work_of_separation_J_per_m2": 1.07, "shortest_distance_across_A": 2.61, "interface_dipole_eV": 1.61}, "standard_errors": {}, "definitions": {"electron_barrier_eV": "The substrate's conduction edge less the Fermi level.", "hole_barrier_eV": "The Fermi level less the substrate's valence edge.", "work_of_separation_J_per_m2": "The energy to part the interface into two relaxed slabs, with the film still strained.", "shortest_distance_across_A": "The shortest distance between an atom of the substrate and one of the film.", "interface_dipole_eV": "How far joining raises the film's levels against the substrate's, from where a common vacuum level puts them."}, "search": ["the learned potential PET-MAD, with D3's dispersion, relaxed 32 placings of 2 pairs of endings, and has a work of separation of 0.92 J/m² for this one", "Ba₂OTe ends, before relaxing and in one cell of its face, in Ba, Te at 0.4 Å, O at 2.4 Å", "Pd₃S ends, before relaxing and in one cell of its face, in Pd, Pd₂S at 1.6 Å"], "other_endings": ["in the same DFT with Pd₃S ending in Pd₂S, Pd at 1.6 Å, which ranks 0.25 J/m² behind: electron barrier 1.46 eV, hole barrier 0.96 eV, dipole +1.96 eV and work of separation 0.82 J/m², with a bare work function of 5.44 eV for Pd₃S and Pd–Te nearest across (its joined cell's furthest atom, of Pd, moved 0.85 Å)"], "bonding": "shortest distance across 2.61 Å (Pd–Te, the film's atom first); contacts within 1.17 times their covalent radii and 0.7 Å of both atoms' shortest: Pd–Te 5.9 per nm² at 2.61–2.95 Å, Pd–Ba 11.8 per nm² at 2.85–3.83 Å, S–Ba 2.6 per nm² at 3.45–3.74 Å", "structure": {"cell_A": [[5.042, 5.042, 0.0], [-15.125, 15.125, 0.0], [0.0, 0.0, 43.2]], "symbols": "Ba Te O Ba Ba O Te Ba Ba Te O Ba Ba O Te Ba Ba Te O Ba Ba O Te Ba Ba Te O Ba Ba O Te Ba Ba Te O Ba Ba O Te Ba Ba Te O Ba Ba O Te Ba Ba Te O Ba Ba O Te Ba Ba Te O Ba Ba O Te Ba Ba Te O Ba Ba O Te Ba Ba Te O Ba Ba O Te Ba Ba Te O Ba Ba O Te Ba Ba Te O Ba Ba O Te Ba Pd Pd S Pd Pd Pd S Pd Pd Pd S Pd Pd Pd S Pd Pd Pd S Pd Pd Pd S Pd Pd Pd S Pd Pd Pd S Pd Pd Pd S Pd Pd Pd S Pd Pd Pd S Pd Pd Pd S Pd Pd Pd S Pd Pd Pd S Pd Pd Pd S Pd Pd Pd S Pd Pd Pd S Pd Pd Pd S Pd Pd Pd S Pd Pd Pd S Pd Pd Pd S Pd Pd Pd S Pd Pd Pd S Pd Pd Pd S Pd Pd Pd S Pd Pd Pd S Pd Pd Pd S Pd Pd Pd S Pd Pd Pd S Pd Pd Pd S Pd Pd Pd S Pd Pd Pd S Pd", "substrate_atoms": 96, "positions_from_the_learned_potential_A": [[-10.08, 12.61, 6.71], [-7.56, 10.09, 7.03], [-10.08, 12.61, 9.09], [-5.05, 15.13, 10.0], [-7.57, 12.6, 9.99], [-7.56, 10.08, 10.88], [-10.08, 12.6, 12.96], [-7.56, 10.08, 13.31], [-10.08, 12.6, 16.63], [-7.56, 10.08, 16.98], [-10.08, 12.6, 19.07], [-5.07, 15.11, 20.04], [-7.59, 12.58, 19.88], [-7.56, 10.13, 20.89], [-10.38, 12.4, 23.25], [-7.51, 10.26, 23.4], [-10.08, 17.65, 6.71], [-7.56, 15.13, 7.03], [-10.08, 17.65, 9.09], [-10.09, 15.13, 10.0], [-7.57, 17.65, 9.99], [-7.56, 15.13, 10.88], [-10.08, 17.65, 12.96], [-7.56, 15.13, 13.31], [-10.08, 17.65, 16.63], [-7.56, 15.13, 16.98], [-10.08, 17.65, 19.07], [-10.16, 15.13, 19.87], [-7.59, 17.63, 20.0], [-7.64, 15.04, 20.79], [-10.15, 17.75, 22.74], [-8.08, 15.06, 23.22], [-5.04, 7.57, 6.71], [-2.52, 5.04, 7.03], [-5.04, 7.57, 9.09], [-0.01, 10.08, 10.0], [-2.53, 7.56, 9.99], [-2.52, 5.04, 10.88], [-5.04, 7.56, 12.96], [-2.52, 5.04, 13.31], [-5.04, 7.56, 16.63], [-2.52, 5.04, 16.98], [-5.04, 7.56, 19.07], [-0.01, 10.07, 19.97], [-2.52, 7.52, 19.9], [-2.52, 5.07, 20.8], [-5.17, 7.4, 23.02], [-2.34, 4.91, 23.28], [-5.04, 12.61, 6.71], [-2.52, 10.09, 7.03], [-5.04, 12.61, 9.09], [-5.05, 10.08, 10.0], [-2.53, 12.6, 9.99], [-2.52, 10.08, 10.88], [-5.04, 12.6, 12.96], [-2.52, 10.08, 13.31], [-5.04, 12.6, 16.63], [-2.52, 10.08, 16.98], [-5.04, 12.6, 19.07], [-5.04, 10.08, 19.97], [-7.55, 7.56, 20.04], [-2.56, 10.03, 20.82], [-4.73, 12.66, 23.02], [-2.46, 9.75, 23.3], [0.0, 2.52, 6.71], [-12.6, 15.13, 7.03], [0.0, 2.53, 9.09], [5.04, 5.04, 10.0], [2.51, 2.52, 9.99], [-12.6, 15.13, 10.88], [-0.0, 2.52, 12.96], [-12.6, 15.13, 13.31], [-0.0, 2.52, 16.63], [-12.6, 15.13, 16.98], [-0.0, 2.52, 19.07], [0.01, 0.02, 19.91], [2.52, 2.58, 19.93], [-12.58, 15.13, 20.78], [0.06, 2.59, 22.63], [-12.77, 15.3, 23.26], [0.0, 7.57, 6.71], [2.52, 5.04, 7.03], [0.0, 7.57, 9.09], [-0.01, 5.04, 10.0], [2.51, 7.56, 9.99], [2.52, 5.04, 10.88], [0.0, 7.56, 12.96], [2.52, 5.04, 13.31], [0.0, 7.56, 16.63], [2.52, 5.04, 16.98], [0.0, 7.56, 19.07], [0.03, 5.05, 19.92], [-2.51, 2.54, 19.91], [2.55, 5.09, 20.76], [0.08, 7.5, 22.7], [2.58, 5.15, 23.26], [-13.16, 15.22, 36.29], [-11.21, 17.16, 36.29], [1.63, 2.37, 36.49], [-10.21, 19.25, 34.78], [2.8, 3.14, 33.15], [0.86, 1.2, 33.15], [-11.98, 15.98, 33.14], [-10.2, 19.23, 31.52], [-13.13, 15.18, 29.81], [-11.2, 17.1, 29.88], [1.63, 2.33, 29.85], [-10.2, 19.16, 28.2], [2.82, 3.01, 26.63], [0.9, 1.05, 26.6], [-11.87, 15.87, 26.49], [-10.11, 18.99, 25.08], [-1.81, 3.87, 36.29], [0.13, 5.81, 36.29], [-2.15, 6.15, 36.49], [1.14, 7.91, 34.78], [-0.98, 6.92, 33.15], [-2.92, 4.98, 33.15], [-0.64, 4.63, 33.14], [1.15, 7.89, 31.52], [-1.77, 3.79, 29.84], [0.17, 5.72, 29.86], [-2.11, 6.08, 29.89], [1.08, 7.85, 28.22], [-1.09, 6.92, 26.6], [-2.99, 4.96, 26.71], [-0.7, 4.63, 26.51], [1.08, 7.8, 25.12], [2.6, 4.5, 36.29], [-0.5, 1.4, 36.29], [2.26, 6.78, 36.49], [0.51, 3.49, 34.78], [-1.61, 2.51, 33.15], [1.49, 5.61, 33.15], [3.78, 5.26, 33.14], [0.52, 3.48, 31.52], [2.63, 4.44, 29.82], [-0.48, 1.32, 29.84], [2.28, 6.73, 29.86], [0.48, 3.42, 28.18], [-1.67, 2.44, 26.62], [1.46, 5.51, 26.65], [3.79, 5.2, 26.51], [0.52, 3.3, 25.1], [-5.6, 7.65, 36.29], [-3.65, 9.6, 36.29], [-5.93, 9.93, 36.49], [-2.64, 11.69, 34.78], [-4.76, 10.7, 33.15], [-6.7, 8.76, 33.15], [-4.42, 8.41, 33.14], [-2.63, 11.67, 31.52], [-5.54, 7.58, 29.91], [-3.58, 9.52, 29.93], [-5.84, 9.86, 29.98], [-2.61, 11.63, 28.28], [-4.75, 10.79, 26.41], [-6.59, 8.82, 26.88], [-4.4, 8.48, 26.68], [-2.36, 12.43, 24.67], [-1.18, 8.28, 36.29], [-4.28, 5.18, 36.29], [-1.52, 10.56, 36.49], [-3.27, 7.28, 34.78], [-5.39, 6.29, 33.15], [-2.29, 9.39, 33.15], [-0.01, 9.04, 33.14], [-3.26, 7.26, 31.52], [-1.13, 8.2, 29.9], [-4.23, 5.1, 29.9], [-1.46, 10.49, 29.93], [-3.3, 7.24, 28.28], [-5.48, 6.33, 26.53], [-2.33, 9.44, 26.7], [-0.08, 9.09, 26.61], [-3.34, 7.29, 25.03], [-9.38, 11.43, 36.29], [-7.43, 13.38, 36.29], [-9.71, 13.71, 36.49], [-6.43, 15.47, 34.78], [-8.55, 14.48, 33.15], [-10.48, 12.54, 33.15], [-8.2, 12.19, 33.14], [-6.41, 15.45, 31.52], [-9.3, 11.4, 29.9], [-7.38, 13.35, 29.92], [-9.66, 13.68, 29.92], [-6.43, 15.6, 28.41], [-8.25, 14.39, 26.73], [-10.26, 12.46, 26.93], [-7.97, 12.12, 26.59], [-5.96, 15.46, 25.17], [-4.97, 12.06, 36.29], [-8.06, 8.97, 36.29], [-5.3, 14.34, 36.49], [-7.06, 11.06, 34.78], [-9.18, 10.07, 33.15], [-6.07, 13.17, 33.15], [-3.79, 12.82, 33.14], [-7.04, 11.04, 31.52], [-4.87, 12.0, 30.01], [-7.99, 8.91, 29.88], [-5.23, 14.29, 29.91], [-6.93, 11.04, 28.36], [-8.95, 10.04, 26.78], [-5.65, 13.22, 27.51], [-3.6, 12.78, 26.57], [-6.42, 12.66, 25.0], [-8.75, 15.85, 36.29], [-11.84, 12.75, 36.29], [-9.08, 18.12, 36.49], [-10.84, 14.84, 34.78], [-12.96, 13.85, 33.15], [-9.85, 16.95, 33.15], [-7.57, 16.61, 33.14], [-10.83, 14.82, 31.52], [-8.71, 15.83, 29.96], [-11.81, 12.75, 29.96], [-9.07, 18.1, 29.89], [-10.74, 14.83, 28.26], [-12.87, 13.75, 26.74], [-9.73, 16.78, 26.55], [-7.43, 16.56, 26.57], [-10.59, 14.39, 25.12]], "relaxed_positions_A": [[-10.08, 12.61, 6.71], [-7.56, 10.09, 7.03], [-10.08, 12.61, 9.09], [-5.05, 15.13, 10.0], [-7.57, 12.6, 9.99], [-7.56, 10.08, 10.88], [-10.08, 12.6, 12.96], [-7.56, 10.08, 13.31], [-10.08, 12.6, 16.63], [-7.56, 10.08, 16.98], [-10.08, 12.6, 19.07], [-5.07, 15.11, 20.04], [-7.58, 12.57, 19.89], [-7.57, 10.12, 20.93], [-10.39, 12.46, 23.2], [-7.56, 10.23, 23.44], [-10.08, 17.65, 6.71], [-7.56, 15.13, 7.03], [-10.08, 17.65, 9.09], [-10.09, 15.13, 10.0], [-7.57, 17.65, 9.99], [-7.56, 15.13, 10.88], [-10.08, 17.65, 12.96], [-7.56, 15.13, 13.31], [-10.08, 17.65, 16.63], [-7.56, 15.13, 16.98], [-10.08, 17.65, 19.07], [-10.15, 15.13, 19.87], [-7.59, 17.63, 20.0], [-7.63, 15.02, 20.81], [-10.16, 17.73, 22.77], [-8.06, 15.06, 23.23], [-5.04, 7.57, 6.71], [-2.52, 5.04, 7.03], [-5.04, 7.57, 9.09], [-0.01, 10.08, 10.0], [-2.53, 7.56, 9.99], [-2.52, 5.04, 10.88], [-5.04, 7.56, 12.96], [-2.52, 5.04, 13.31], [-5.04, 7.56, 16.63], [-2.52, 5.04, 16.98], [-5.04, 7.56, 19.07], [-0.0, 10.06, 19.98], [-2.51, 7.52, 19.89], [-2.53, 5.07, 20.83], [-5.16, 7.37, 23.04], [-2.35, 4.92, 23.3], [-5.04, 12.61, 6.71], [-2.52, 10.09, 7.03], [-5.04, 12.61, 9.09], [-5.05, 10.08, 10.0], [-2.53, 12.6, 9.99], [-2.52, 10.08, 10.88], [-5.04, 12.6, 12.96], [-2.52, 10.08, 13.31], [-5.04, 12.6, 16.63], [-2.52, 10.08, 16.98], [-5.04, 12.6, 19.07], [-5.05, 10.08, 19.98], [-7.56, 7.55, 20.03], [-2.56, 10.02, 20.84], [-4.74, 12.58, 23.01], [-2.47, 9.74, 23.3], [0.0, 2.52, 6.71], [-12.6, 15.13, 7.03], [0.0, 2.53, 9.09], [5.04, 5.04, 10.0], [2.51, 2.52, 9.99], [-12.6, 15.13, 10.88], [0.0, 2.52, 12.96], [-12.6, 15.13, 13.31], [0.0, 2.52, 16.63], [-12.6, 15.13, 16.98], [0.0, 2.52, 19.07], [0.01, 0.01, 19.91], [2.52, 2.56, 19.94], [-12.59, 15.12, 20.8], [0.03, 2.56, 22.63], [-12.8, 15.3, 23.27], [0.0, 7.57, 6.71], [2.52, 5.04, 7.03], [0.0, 7.57, 9.09], [-0.01, 5.04, 10.0], [2.51, 7.56, 9.99], [2.52, 5.04, 10.88], [0.0, 7.56, 12.96], [2.52, 5.04, 13.31], [0.0, 7.56, 16.63], [2.52, 5.04, 16.98], [0.0, 7.56, 19.07], [0.03, 5.04, 19.93], [-2.51, 2.54, 19.92], [2.54, 5.08, 20.79], [0.06, 7.48, 22.69], [2.55, 5.13, 23.29], [-13.16, 15.24, 36.33], [-11.22, 17.18, 36.32], [1.63, 2.39, 36.52], [-10.21, 19.27, 34.81], [2.8, 3.16, 33.18], [0.86, 1.22, 33.18], [-11.98, 16.0, 33.17], [-10.2, 19.26, 31.55], [-13.1, 15.16, 29.84], [-11.16, 17.11, 29.92], [1.66, 2.33, 29.91], [-10.21, 19.19, 28.26], [2.8, 3.03, 26.69], [0.88, 1.08, 26.6], [-11.87, 15.88, 26.54], [-10.16, 19.02, 25.08], [-1.82, 3.9, 36.33], [0.13, 5.84, 36.32], [-2.15, 6.17, 36.52], [1.13, 7.93, 34.81], [-0.99, 6.94, 33.18], [-2.92, 5.0, 33.18], [-0.64, 4.66, 33.17], [1.15, 7.91, 31.55], [-1.76, 3.79, 29.91], [0.19, 5.74, 29.89], [-2.11, 6.09, 29.94], [1.11, 7.86, 28.3], [-1.05, 6.89, 26.7], [-2.98, 4.94, 26.72], [-0.68, 4.6, 26.63], [1.02, 7.84, 25.11], [2.59, 4.53, 36.33], [-0.5, 1.43, 36.32], [2.26, 6.8, 36.52], [0.5, 3.52, 34.81], [-1.62, 2.53, 33.18], [1.49, 5.63, 33.18], [3.77, 5.29, 33.17], [0.52, 3.5, 31.55], [2.64, 4.43, 29.88], [-0.45, 1.33, 29.89], [2.29, 6.73, 29.92], [0.49, 3.43, 28.26], [-1.67, 2.44, 26.7], [1.46, 5.51, 26.66], [3.78, 5.19, 26.59], [0.45, 3.35, 25.08], [-5.6, 7.68, 36.33], [-3.65, 9.62, 36.32], [-5.93, 9.95, 36.52], [-2.65, 11.71, 34.81], [-4.77, 10.72, 33.18], [-6.71, 8.79, 33.18], [-4.42, 8.44, 33.17], [-2.64, 11.69, 31.55], [-5.54, 7.57, 29.96], [-3.57, 9.53, 29.92], [-5.85, 9.87, 30.01], [-2.6, 11.62, 28.28], [-4.71, 10.8, 26.39], [-6.6, 8.84, 26.87], [-4.39, 8.48, 26.75], [-2.34, 12.36, 24.71], [-1.19, 8.31, 36.33], [-4.29, 5.21, 36.32], [-1.52, 10.58, 36.52], [-3.28, 7.3, 34.81], [-5.4, 6.31, 33.18], [-2.29, 9.42, 33.18], [-0.01, 9.07, 33.17], [-3.27, 7.28, 31.55], [-1.13, 8.2, 29.94], [-4.22, 5.11, 29.92], [-1.46, 10.5, 29.96], [-3.3, 7.23, 28.32], [-5.45, 6.35, 26.57], [-2.29, 9.38, 26.75], [-0.04, 9.07, 26.7], [-3.35, 7.32, 25.07], [-9.38, 11.46, 36.33], [-7.44, 13.4, 36.32], [-9.71, 13.74, 36.52], [-6.43, 15.49, 34.81], [-8.55, 14.5, 33.18], [-10.49, 12.57, 33.18], [-8.2, 12.22, 33.17], [-6.42, 15.48, 31.55], [-9.28, 11.39, 29.92], [-7.35, 13.35, 29.94], [-9.65, 13.69, 29.96], [-6.42, 15.58, 28.42], [-8.24, 14.41, 26.68], [-10.3, 12.51, 26.96], [-7.99, 12.13, 26.62], [-5.99, 15.57, 25.13], [-4.97, 12.09, 36.33], [-8.07, 8.99, 36.32], [-5.3, 14.37, 36.52], [-7.06, 11.08, 34.81], [-9.18, 10.09, 33.18], [-6.08, 13.2, 33.18], [-3.79, 12.85, 33.17], [-7.05, 11.06, 31.55], [-4.86, 12.0, 30.02], [-7.97, 8.9, 29.86], [-5.22, 14.32, 29.97], [-6.94, 11.05, 28.37], [-8.99, 10.08, 26.77], [-5.63, 13.19, 27.55], [-3.59, 12.8, 26.59], [-6.39, 12.7, 25.03], [-8.75, 15.87, 36.33], [-11.85, 12.77, 36.32], [-9.08, 18.15, 36.52], [-10.84, 14.86, 34.81], [-12.96, 13.87, 33.18], [-9.86, 16.98, 33.18], [-7.57, 16.63, 33.17], [-10.83, 14.85, 31.55], [-8.68, 15.82, 29.98], [-11.77, 12.75, 29.95], [-9.05, 18.1, 29.93], [-10.73, 14.86, 28.3], [-12.88, 13.79, 26.77], [-9.75, 16.81, 26.59], [-7.45, 16.59, 26.64], [-10.62, 14.4, 25.12]], "largest_force_eV_per_A": 0.068}, "notes_on_the_results": {"warnings": ["The joined cell has rearranged, moving an atom of Pd in Pd₃S by 1.8 Å, and another search could end elsewhere.", "Alone, the slab of Pd₃S has rearranged, moving an atom of Pd by 1.4 Å. Its bare levels are that slab's, and the work is measured against it."]}, "run_times": ["structure search with the learned potential PET-MAD and D3 (224 atoms): 320 s on 16 vCPUs (Intel Xeon).", "r²SCAN+rVV10 potentials and edges of a bulk crystal in our DFT code (8 atoms): 6 s on 16 vCPUs (AMD EPYC).", "HSE06 band edges of a bulk crystal in our DFT code (8 atoms): 8 s on 16 vCPUs (AMD EPYC).", "r²SCAN+rVV10 relaxation of a slab in our DFT code, 6 runs (96 to 224 atoms): 286 to 3,960 s each on 16 vCPUs (AMD EPYC, Intel Xeon).", "r²SCAN+rVV10 single point of a slab in our DFT code, 2 runs (224 atoms): 744 to 753 s each on 60 vCPUs (Intel Xeon).", "r²SCAN+rVV10 single point of a slab in our DFT code, 3 runs (96 to 128 atoms): 346 to 636 s each on 16 vCPUs (Intel Xeon)."]}